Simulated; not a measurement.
{"property": "how strain changes a point defect's energies", "host": "bixbyite Y2O3", "formula": "Y2O3", "defect": "Si on a site of Y paired with an interstitial O", "symbol": "Si_Y–O_i", "method": "Plane-wave PAW DFT, in a supercell of 160 sites with one k-point away from Γ, Gaussian smearing of 0.01 eV and no symmetry, at 0 K and without vibrations, dispersion or spin–orbit coupling. Each charge starts from its own lowest site, structure and spin, which a search of many sites, rebonded shapes and random moves had found in r²SCAN and HSE06, without strain and with an older build. HSE06 relaxed the atoms to 0.005 eV/Å without strain, and to 0.01 at each strain of the series. DD-r²SCAN and r²SCAN each moved the atoms again, without strain. Each method has its own lattice and elastic constants, and its cutoff's middle is 510 eV in HSE06, 570 eV in DD-r²SCAN and 570 eV in r²SCAN. DD-r²SCAN is a dielectric-dependent global hybrid on r²SCAN, whose 26.7% of exact exchange is the inverse of r²SCAN's optical permittivity. Each relaxed cell was searched for lower electronic states. A strained one starts from the unstrained structure and magnetic order, so another form may come lower under strain. Dipoles come from the stress less the perfect supercell's, averaged over the defect's own symmetry. Charged formation energies have Kumagai and Oba's correction, with r²SCAN's static permittivity and its slope in the strain. Their dipoles take the band edge's own slope, in place of the program's estimated offset.", "known_error": "Against measurements, and as a share of their mean size, HSE06 missed the volumes of 12 dopants in Si, Ge, GaAs and diamond by 20% on average, the pressure shifts of 16 levels in Si, Ge, GaAs and InP by 19%, and the traceless dipoles of 6 defects in Si and diamond by 26%, with every clear sign right. Most of those levels' shifts are largely the band's own. No other host was checked, and so no oxide or nitride.", "definitions": "Strain and stress are positive in tension. The conventional cell's a lies along x and its b in the plane of x and y, and tensors are listed as xx, yy, zz, yz, xz and xy. The elastic dipole is minus the formation energy's slope in the strain, with the atoms' chemical potentials fixed. The relaxation volume is that energy's slope in the pressure, where 1 Å³ is 6.24 meV/GPa. It's the crystal's change of volume at a fixed number of sites. An atom's listed neighbours are only its nearest, and may leave out bonds that are over about a tenth longer. A charged defect's values depend on where its electrons go, and have the Fermi level tied to the valence band's top unless they name the conduction band. Where a strain splits either edge, dipoles and slopes take its mean, while the series takes the highest valence state and the lowest conduction one. Under biaxial strain the crystal is a film on the named plane with a free face, and under uniaxial stress a bar along the named direction with free sides, both by linear elasticity. Slopes are for the printed orientation under each equivalent plane or direction. The series takes at each sign the one that lowers the energy most, as if the defect could turn. Each charge is oriented and turned by itself, so the difference of two charges' printed slopes needn't be a level's. The values hold only for the printed form and its copies under the host's symmetry. Any form on an unlike site or along an unlike bond wasn't strained, though it can lie close in energy and have slopes of the other sign.", "notes": ["At the charge -3: In the search this pair lay above its separated parts at every Fermi level, so it isn't bound, and would last only while they can't move.", "By the search it can also take the charge +3, at which it wasn't strained."], "host_crystal": {"space_group": "Ia-3", "a_b_c_Å": {"HSE06": [10.587, 10.587, 10.587], "DD-r²SCAN": [10.566, 10.566, 10.566], "r²SCAN": [10.609, 10.609, 10.609]}, "volume_per_atom_Å3": {"HSE06": 14.83, "DD-r²SCAN": 14.75, "r²SCAN": 14.93}, "bulk_modulus_GPa": {"HSE06": 149, "DD-r²SCAN": 156, "r²SCAN": 149}, "elastic_constants_in_HSE06_GPa": {"C11": 226, "C12": 110, "C44": 76}, "band_gap_eV": {"HSE06": 5.69, "DD-r²SCAN": 6.87, "r²SCAN": 4.67}, "gap_under_pressure_meV_per_GPa": {"HSE06": 28.9, "DD-r²SCAN": 29.2, "r²SCAN": 27.2}, "dipole_to_add_per_unit_charge_for_the_conduction_band_in_HSE06_eV": [4.3, 4.3, 4.3, 0.0, 0.0, 0.0]}, "states": [{"charge": 1, "net_spin_μB": 0, "structure_in_HSE06": {"point_group_within_0.1_Å": "1", "in_words": "One Si has 4 O at 1.64 to 1.74 Å, and lies 0.62 Å from a site of Y, which in the perfect crystal has 6 neighbours at a mean 2.28 Å. One O lies between the sites, with 1 O at 1.43 Å and 1 Si at 1.74 Å. The host's other largest moves are O by 0.70 Å, O by 0.39 Å, O by 0.31 Å and O by 0.30 Å.", "nearest_atoms_Å": ["Si -0.23 -0.47 0.69", "O 0.23 0.47 -0.70", "O 1.24 1.49 -0.76", "O 0.73 -1.43 1.61", "O -1.13 0.60 1.56", "O -1.21 -1.41 -0.24", "O 1.80 -1.78 -1.19", "O 1.75 1.19 2.20"]}, "Bader_charges_and_volumes_in_HSE06": "Si +3.26 e and 3.1 Å³; O -0.90 e and 12.8 Å³; the perfect host's O -1.49 e and 16.2 Å³; the perfect host's Y +2.23 e and 12.8 Å³", "elastic_dipole_eV": {"HSE06": [-3.4, -2.3, -2.8, 0.9, -0.5, 3.7], "DD-r²SCAN": [-4.5, -3.2, -4.0, 1.0, -0.4, 4.0], "r²SCAN": [-4.0, -2.6, -3.4, 0.8, -0.1, 3.7]}, "relaxation_volume_Å3": {"HSE06": -3.1, "DD-r²SCAN": -4.0, "r²SCAN": -3.6}, "relaxation_volume_with_the_Fermi_level_at_the_conduction_band_Å3": {"HSE06": 1.6, "DD-r²SCAN": 0.7, "r²SCAN": 0.8}, "slopes_of_the_formation_energy": {"meV_per_%_of_biaxial_strain": {"(0 0 1)": {"HSE06": 30, "DD-r²SCAN": 37, "r²SCAN": 32}, "(0 1 0)": {"HSE06": 40, "DD-r²SCAN": 52, "r²SCAN": 48}, "(1 0 0)": {"HSE06": 18, "DD-r²SCAN": 27, "r²SCAN": 20}}, "meV_per_%_of_strain_under_uniaxial_stress": {"[1 1 0]": {"HSE06": -33, "DD-r²SCAN": -33, "r²SCAN": -32}, "[1 -1 0]": {"HSE06": 57, "DD-r²SCAN": 63, "r²SCAN": 57}, "[1 0 -1]": {"HSE06": 10, "DD-r²SCAN": 17, "r²SCAN": 19}, "[1 0 1]": {"HSE06": 22, "DD-r²SCAN": 25, "r²SCAN": 20}, "[0 1 -1]": {"HSE06": 18, "DD-r²SCAN": 23, "r²SCAN": 17}, "[0 1 1]": {"HSE06": -3, "DD-r²SCAN": -1, "r²SCAN": -1}}}}, {"charge": -1, "net_spin_μB": 0, "structure_in_HSE06": {"point_group_within_0.1_Å": "1", "in_words": "One Si has 4 O at 1.62 to 1.66 Å, and lies 1.02 Å from a site of Y, which in the perfect crystal has 6 neighbours at a mean 2.28 Å. One O lies between the sites, with 1 Si at 1.62 Å and 3 Y at 2.27 to 2.30 Å. The host's other largest moves are O by 0.65 Å, O by 0.47 Å, O by 0.45 Å and O by 0.45 Å.", "nearest_atoms_Å": ["O 0.48 0.41 0.51", "Si -0.48 -0.40 -0.51", "O 0.01 -1.95 -0.20", "O 0.10 0.10 -1.97", "O -1.93 0.24 -0.02", "Y 1.72 1.77 -0.81", "Y 1.75 -1.09 1.68", "Y -0.70 1.70 1.99", "O -2.77 -2.44 0.75", "O -2.73 0.60 -2.81"]}, "Bader_charges_and_volumes_in_HSE06": "Si +3.28 e and 3.1 Å³; O -1.59 e and 12.0 Å³", "elastic_dipole_eV": {"HSE06": [4.2, 2.5, 5.1, 5.2, 6.1, 7.1], "DD-r²SCAN": [3.5, 1.8, 4.4, 5.5, 6.2, 7.3], "r²SCAN": [3.6, 2.0, 4.4, 5.2, 5.9, 6.9]}, "relaxation_volume_Å3": {"HSE06": 4.2, "DD-r²SCAN": 3.3, "r²SCAN": 3.6}, "relaxation_volume_with_the_Fermi_level_at_the_conduction_band_Å3": {"HSE06": -0.4, "DD-r²SCAN": -1.3, "r²SCAN": -0.8}, "slopes_of_the_formation_energy": {"meV_per_%_of_biaxial_strain": {"(0 0 1)": {"HSE06": -18, "DD-r²SCAN": -10, "r²SCAN": -12}, "(0 1 0)": {"HSE06": -68, "DD-r²SCAN": -61, "r²SCAN": -60}, "(1 0 0)": {"HSE06": -34, "DD-r²SCAN": -27, "r²SCAN": -28}}, "meV_per_%_of_strain_under_uniaxial_stress": {"[1 1 0]": {"HSE06": -92, "DD-r²SCAN": -91, "r²SCAN": -87}, "[1 -1 0]": {"HSE06": 77, "DD-r²SCAN": 84, "r²SCAN": 77}, "[1 0 -1]": {"HSE06": 46, "DD-r²SCAN": 49, "r²SCAN": 46}, "[1 0 1]": {"HSE06": -101, "DD-r²SCAN": -98, "r²SCAN": -94}, "[0 1 -1]": {"HSE06": 49, "DD-r²SCAN": 54, "r²SCAN": 51}, "[0 1 1]": {"HSE06": -77, "DD-r²SCAN": -76, "r²SCAN": -73}}}}, {"charge": -3, "net_spin_μB": 0, "structure_in_HSE06": {"point_group_within_0.1_Å": "1", "in_words": "One Si lies between the sites, with 3 O at 1.67 to 1.71 Å. One O has 1 Si at 1.67 Å and 1 Y at 2.42 Å, and lies 0.66 Å from a site of O, which in the perfect crystal has 4 neighbours at a mean 2.28 Å. One O lies between the sites, with 4 Y at 2.20 to 2.29 Å and 2 O at 2.62 to 2.64 Å. A site of Y, which in the perfect crystal has 6 neighbours at a mean 2.28 Å, is empty, with 1 O at 1.63 Å, 2 O at 1.96 to 1.98 Å and 3 O at 2.61 to 2.82 Å from its middle. The host's other largest moves are O by 0.50 Å, O by 0.39 Å and O by 0.35 Å.", "nearest_atoms_Å": ["O -0.32 -0.31 0.44", "O 2.50 -0.61 0.77", "Si -0.79 0.14 -1.10", "O -0.40 1.74 -1.52", "O -2.43 -0.10 -1.50", "Y 1.34 -2.03 -0.45", "Y 1.34 0.75 2.06", "Y 3.75 0.64 -0.67", "Y 4.05 -1.71 2.04", "Y -1.13 -1.79 2.17", "O -3.23 2.33 0.91", "O 2.37 -0.66 -1.85", "O 2.64 -3.21 1.21", "O 0.11 2.51 1.36", "O -2.97 -0.97 1.44"]}, "Bader_charges_and_volumes_in_HSE06": "Si +1.91 e and 10.4 Å³; O -1.63 e and 16.2 Å³; O -1.44 e and 13.3 Å³", "elastic_dipole_eV": {"HSE06": [6.6, 11.4, 12.0, 4.3, -3.8, -4.3], "DD-r²SCAN": [5.9, 11.0, 11.5, 4.5, -4.0, -4.7], "r²SCAN": [5.9, 10.7, 11.2, 4.1, -3.6, -4.4]}, "relaxation_volume_Å3": {"HSE06": 10.8, "DD-r²SCAN": 9.7, "r²SCAN": 10.0}, "relaxation_volume_with_the_Fermi_level_at_the_conduction_band_Å3": {"HSE06": -3.2, "DD-r²SCAN": -4.3, "r²SCAN": -3.1}, "slopes_of_the_formation_energy": {"meV_per_%_of_biaxial_strain": {"(0 0 1)": {"HSE06": -62, "DD-r²SCAN": -54, "r²SCAN": -53}, "(0 1 0)": {"HSE06": -75, "DD-r²SCAN": -65, "r²SCAN": -64}, "(1 0 0)": {"HSE06": -169, "DD-r²SCAN": -166, "r²SCAN": -159}}, "meV_per_%_of_strain_under_uniaxial_stress": {"[1 1 0]": {"HSE06": 27, "DD-r²SCAN": 35, "r²SCAN": 31}, "[1 -1 0]": {"HSE06": -77, "DD-r²SCAN": -78, "r²SCAN": -74}, "[1 0 -1]": {"HSE06": -75, "DD-r²SCAN": -75, "r²SCAN": -69}, "[1 0 1]": {"HSE06": 15, "DD-r²SCAN": 22, "r²SCAN": 18}, "[0 1 -1]": {"HSE06": -17, "DD-r²SCAN": -14, "r²SCAN": -15}, "[0 1 1]": {"HSE06": -119, "DD-r²SCAN": -120, "r²SCAN": -113}}}}], "levels": [{"transition": "(+1/-1)", "above_the_valence_band_eV": {"HSE06": 1.81, "DD-r²SCAN": 2.43, "r²SCAN": 0.98}, "growth_of_its_distance_from_the_valence_band_meV_per_GPa": {"HSE06": 23, "DD-r²SCAN": 23, "r²SCAN": 22}, "growth_of_its_distance_from_the_conduction_band_meV_per_GPa": {"HSE06": 6, "DD-r²SCAN": 6, "r²SCAN": 5}}, {"transition": "(-1/-3)", "above_the_valence_band_eV": {"HSE06": 5.28, "DD-r²SCAN": 6.1, "r²SCAN": 4.47}, "growth_of_its_distance_from_the_valence_band_meV_per_GPa": {"HSE06": 20, "DD-r²SCAN": 20, "r²SCAN": 20}, "growth_of_its_distance_from_the_conduction_band_meV_per_GPa": {"HSE06": 9, "DD-r²SCAN": 9, "r²SCAN": 7}}], "agreement_of_the_methods": "Each of the defect's volumes and slopes has 3 methods. Of the 36 that aren't close to zero, they agree on every sign, and their range is a median 17% of the largest size. They agree on the order of the charges' volumes.", "series_in_HSE06": {"hydrostatic_pressure": {"volume_change_%": [-1.5, 0.0, 1.5], "pressure_GPa": [2.31, 0.0, -2.16], "band_gap_eV": [5.75, 5.685, 5.621], "charge_+1": {"change_in_formation_energy_meV": [-47, 0, 37], "the_same_at_the_conduction_band_meV": [18, 0, -27], "mean_distance_from_Si_to_its_4_nearest_O_Å": [1.665, 1.667, 1.669], "mean_distance_from_O_to_its_1_nearest_O_Å": [1.43, 1.433, 1.436]}, "charge_-1": {"change_in_formation_energy_meV": [53, 0, -60], "mean_distance_from_Si_to_its_4_nearest_O_Å": [1.643, 1.646, 1.649], "mean_distance_from_O_to_its_1_nearest_Si_Å": [1.621, 1.623, 1.626]}, "charge_-3": {"change_in_formation_energy_meV": [141, 0, -148], "mean_distance_from_Si_to_its_3_nearest_O_Å": [1.69, 1.694, 1.698], "mean_distance_from_O_to_its_1_nearest_Si_Å": [1.667, 1.671, 1.675], "mean_distance_from_O_to_its_4_nearest_Y_Å": [2.24, 2.247, 2.254]}, "(+1/-1)_above_the_valence_band_eV": [1.859, 1.809, 1.76], "(-1/-3)_above_the_valence_band_eV": [5.329, 5.285, 5.241]}, "biaxial_strain_on_(0 0 1)_unless_another_is_named": {"strain_%": [-2.0, -1.0, 0.0, 1.0, 2.0], "stress_GPa": [-4.82, -2.34, 0.0, 2.22, 4.31], "volume_change_per_unit_strain": 1.02, "band_gap_eV": [5.732, 5.714, 5.685, 5.617, 5.537], "rise_of_the_valence_top_beyond_its_mean_slope_meV": [33, 13, 0, 23, 56], "charge_+1": {"plane": ["(0 1 0)", "(0 1 0)", null, "(1 0 0)", "(1 0 0)"], "change_in_formation_energy_meV": [-100, -38, 0, 31, 53], "the_same_at_the_conduction_band_meV": [-53, -9, 0, -38, -95], "mean_distance_from_Si_to_its_4_nearest_O_Å": [1.663, 1.665, 1.667, 1.669, 1.671], "mean_distance_from_O_to_its_1_nearest_O_Å": [1.43, 1.432, 1.433, 1.436, 1.439]}, "charge_-1": {"plane": ["(0 0 1)", "(0 0 1)", null, "(0 1 0)", "(0 1 0)"], "change_in_formation_energy_meV": [-15, 0, 0, -91, -195], "mean_distance_from_Si_to_its_4_nearest_O_Å": [1.641, 1.644, 1.646, 1.648, 1.649], "mean_distance_from_O_to_its_1_nearest_Si_Å": [1.621, 1.622, 1.623, 1.625, 1.628]}, "charge_-3": {"plane": ["(0 0 1)", "(0 0 1)", null, "(1 0 0)", "(1 0 0)"], "change_in_formation_energy_meV": [34, 23, 0, -230, -489], "mean_distance_from_Si_to_its_3_nearest_O_Å": [1.685, 1.69, 1.694, 1.695, 1.696], "mean_distance_from_O_to_its_1_nearest_Si_Å": [1.666, 1.669, 1.671, 1.673, 1.674], "mean_distance_from_O_to_its_4_nearest_Y_Å": [2.239, 2.243, 2.247, 2.252, 2.257]}, "(+1/-1)_above_the_valence_band_eV": [1.851, 1.828, 1.809, 1.748, 1.684], "(-1/-3)_above_the_valence_band_eV": [5.309, 5.296, 5.285, 5.215, 5.138]}, "uniaxial_stress_along_[1 1 0]_unless_another_is_named": {"strain_%": [-1.0, 0.0, 1.0], "stress_GPa": [-1.86, 0.0, 1.8], "volume_change_per_unit_strain": 0.41, "band_gap_eV": [5.696, 5.685, 5.658], "rise_of_the_valence_top_beyond_its_mean_slope_meV": [5, 0, 8], "charge_+1": {"direction": ["[1 -1 0]", null, "[1 1 0]"], "change_in_formation_energy_meV": [-57, 0, -25], "the_same_at_the_conduction_band_meV": [-46, 0, -52], "mean_distance_from_Si_to_its_4_nearest_O_Å": [1.666, 1.667, 1.667], "mean_distance_from_O_to_its_1_nearest_O_Å": [1.432, 1.433, 1.434]}, "charge_-1": {"direction": ["[1 -1 0]", null, "[1 0 1]"], "change_in_formation_energy_meV": [-85, 0, -110], "mean_distance_from_Si_to_its_4_nearest_O_Å": [1.644, 1.646, 1.646], "mean_distance_from_O_to_its_1_nearest_Si_Å": [1.622, 1.623, 1.624]}, "charge_-3": {"direction": ["[1 1 0]", null, "[0 1 1]"], "change_in_formation_energy_meV": [-46, 0, -143], "mean_distance_from_Si_to_its_3_nearest_O_Å": [1.691, 1.694, 1.693], "mean_distance_from_O_to_its_1_nearest_Si_Å": [1.67, 1.671, 1.67], "mean_distance_from_O_to_its_4_nearest_Y_Å": [2.246, 2.247, 2.25]}, "(+1/-1)_above_the_valence_band_eV": [1.795, 1.809, 1.766], "(-1/-3)_above_the_valence_band_eV": [5.304, 5.285, 5.269]}}, "run_times": ["HSE06 relaxation and search for lower states of the perfect supercell, in the DFT code (160 atoms): 39 s on one H200.", "HSE06 relaxation and search for lower states, in the DFT code, 3 runs (161 atoms): 40 to 49 s each on one H100.", "HSE06 relaxations and searches for lower states under strain of the perfect supercell, in the DFT code, 7 runs (160 atoms): 62 to 134 s each on one H200.", "HSE06 relaxations and searches for lower states under strain of the perfect supercell, in the DFT code (160 atoms): 123 s on one H100.", "HSE06 relaxations and searches for lower states under strain, in the DFT code, 3 runs (161 atoms): 267 to 275 s each on one H100.", "DD-r²SCAN relaxation and search for lower states of the perfect supercell, in the DFT code (160 atoms): 51 s on one H200.", "DD-r²SCAN relaxation and search for lower states, in the DFT code, 3 runs (161 atoms): 57 to 64 s each on one H100.", "r²SCAN relaxation and search for lower states of the perfect supercell, in the DFT code (160 atoms): 117 s on 16 vCPUs (AMD EPYC).", "r²SCAN relaxation and search for lower states, in the DFT code, 3 runs (161 atoms): 228 to 598 s each on 16 vCPUs (AMD EPYC 9755, Intel Xeon)."]}